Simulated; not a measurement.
{"property": "local vibrational modes of a defect", "host": "α-quartz SiO₂", "formula": "SiO2", "defect": "F on a site of O paired with a vacancy of Si", "symbol": "F_O–v_Si", "charge": "0", "space_group_of_the_host": "P3_221", "series": ["Local modes of F on a site of O paired with another defect, in α-quartz SiO₂", "Local modes of F_O–v_Si in α-quartz SiO₂, by charge", "Local modes of F_O–v_Si(0) across hosts"], "method": "Every value is calculated by DFT, and not measured, in the plane-wave PAW program VASP 6.6.1, and is in the meta-GGA r²SCAN unless it's under another method's name. The cell has 72 sites, on the lattice of r²SCAN in our DFT code, with one mean-value k-point, a cutoff of 500 eV and the PAW files F_GW_new, O_GW_new and Si. Each run began with a rough one in PBEsol. The form and spin that it starts from were the lowest at this charge in HSE06, in a search of many sites, shapes and spins in our DFT code, on an earlier build, in which this charge is stable for some Fermi levels. That leaves out states whose carrier spreads into the host's bands. Such a search misses a lower form in about 4% of cases. r²SCAN relaxed that start, and moved each light atom (F#2 and O#1) by ±0.02 Å along three axes. The other force constants began as the perfect supercell's in r²SCAN, with guessed springs for new bonds. Those that a local mode needs were then calculated, by further moves along it, until at least 95% of it lay along calculated moves. That analysis is by our own code. To compare methods, the screened hybrid HSE06 and the GGAs PBEsol and RPBE were each set to relax the defect in that cell, and to move it there along the highest of those modes, up to three (only the highest of a degenerate set), allowing for a small change in their shape. All keep that one lattice. Each method's own would change its values. There is no dispersion term, spin–orbit coupling, temperature or zero-point expansion of the lattice.", "lab_check": "For modes of heavier atoms, r²SCAN passed a check against 45 measured lines in semiconductors, with none in an oxide. It found no mode for one. Its harmonic values of the rest were 2.0% off on average and 9% at worst, and its changes between defects in one host were 8% off, with the right sign in 269 of the 270 that were over 3%. HSE06 was about 2% off, and PBEsol and RPBE 3 to 4% too low. Over both H and heavier atoms, 45 isotope shifts were 4.6% off. Most of the measured lines were read in abstracts, reviews and tables, and no mode in a gap of the host's bands was among them.", "known_error": "In 95 defects in oxides, nitrides and other crystals with wide gaps, a cell of about twice this size changed local modes by 0.5% on average and 2.6% at most, but for one that relaxed otherwise. A 2×2×2 k-mesh changed those of about 120 defects by 0.2% on average and 3% at most. Harder PAW files at 950 eV changed 115 defects' modes by 0.5% on average and 7% at most. Moving every atom changed three defects' by at most 0.2%. A mode near a band's edge can count as local in one cell and not in another, and one can be missed if it's weakly localised, above all in a gap, or if it lies mostly on a displaced neighbour. Under 1,000 cm⁻¹ HSE06's values, which come from its forces, are now and then rough. ", "definitions": "A local mode here lies outside the perfect crystal's phonon bands (over 1% above their top, or in a gap and 2.5% clear of them), and has at least 30% of its kinetic energy on the light atoms and their neighbours. The defect's other atoms may have modes of their own, which are given apart, and only where they were calculated and lie over 2% above the bands. The point group is that of the atoms within about 3 Å of the defect, to 0.05 Å. Modes that it makes degenerate are given as one, at their mean, since the cell's shape and its k-points can split them, and can lower the point group too. Wavenumbers are harmonic unless they're called anharmonic, and are for each element's commonest isotope. Whether a mode shows in infrared absorption or Raman scattering isn't calculated. A light atom's force constants and own wavenumbers are with every other atom held, along its three principal axes, and aren't lines of a spectrum. Its quartiles are those of the wavenumbers among which its kinetic energy along that axis is shared once all atoms move. Inside the host's bands these are rough, since they rest mostly on the perfect crystal's force constants, and are no sharp lines. A small v is a vacancy.", "structure_in_r²SCAN": {"shape": "One F lies on a 2-fold site of O, with 1 Si at 1.57 Å. A 4-fold site of Si is empty, 1.79 Å from the F. Of the host's other atoms, these have drawn together: O–O from 2.65 to 1.48 Å.", "point_group": "C1", "atoms_Å": {"O#1": "0.000 0.000 0.000", "F#2": "-1.802 -0.343 -1.754", "O#3": "1.150 -0.755 -0.540", "Si#4": "-3.205 -0.795 -2.291", "Si#5": "0.634 1.129 1.074", "Si#6": "1.726 -0.598 -2.114", "O#7": "-1.210 -2.556 -0.065"}, "largest_force_left_eV/Å": 0.009}, "electrons_in_r²SCAN": {"net_spin_μB": 1, "moments_in_the_atoms'_spheres_μB": {"O#7": 0.75}, "least_gap_within_one_spin_at_the_k_point_eV": 1.5, "energies_of_other_net_spins_above_it_unrelaxed_eV": {"3 μB": 3.54}}, "top_of_the_host's_phonon_bands_in_r²SCAN": "1226 cm⁻¹, from the force constants of a perfect cell of 144 sites. Those lack the long-range field of the longest longitudinal optical waves, which may lie higher, or in a gap. Without that field a gap among the optical bands can also close, and a mode in it then isn't listed.", "local_modes": [{"r²SCAN_wavenumber_cm⁻¹": 987, "degeneracy": 1, "lies": "in the gap between the host's phonon bands, from 861 to 1062 cm⁻¹", "motion": "It mainly stretches O#3–O#1.", "shares_of_its_kinetic_energy": {"O#3": 0.51, "O#1": 0.31, "Si#6": 0.06, "Si#5": 0.04}, "moves_for_a_longest_of_1": {"O#1": "-0.33 0.53 0.45", "F#2": "-0.10 -0.03 -0.04", "O#3": "0.67 -0.29 -0.69", "Si#4": "0.07 0.02 0.03", "Si#5": "-0.13 -0.11 -0.11", "Si#6": "-0.13 -0.04 0.23", "O#7": "-0.04 -0.01 0.06"}, "changes_of_bonds_with_those_moves": {"F#2–Si#4": -0.19, "O#1–O#3": 1.61, "O#1–Si#5": -0.71}, "direction_of_O#1's_move": "54° from the c axis", "isotopes_in_r²SCAN": [{"change": "¹⁸O in place of ¹⁶O at O#1", "wavenumber_cm⁻¹": 971, "shift_cm⁻¹": -16.0}, {"change": "¹⁸O in place of ¹⁶O at O#3", "wavenumber_cm⁻¹": 964, "shift_cm⁻¹": -23.9}], "by_method_cm⁻¹": {"r²SCAN": 987, "HSE06": 1067, "PBEsol": 935, "RPBE": 908}, "methods'_range_as_%_of_their_mean": 16.4}, {"r²SCAN_wavenumber_cm⁻¹": 960, "degeneracy": 1, "lies": "in the gap between the host's phonon bands, from 861 to 1062 cm⁻¹", "motion": "It mainly stretches Si#4–F#2.", "shares_of_its_kinetic_energy": {"F#2": 0.5, "Si#4": 0.41}, "moves_for_a_longest_of_1": {"O#1": "-0.10 0.06 0.03", "F#2": "0.89 0.28 0.36", "O#3": "0.10 -0.05 -0.11", "Si#4": "-0.67 -0.20 -0.27"}, "changes_of_bonds_with_those_moves": {"F#2–Si#4": 1.75, "O#1–O#3": 0.26}, "direction_of_F#2's_move": "69° from the c axis", "isotopes_in_r²SCAN": [{"change": "³⁰Si in place of ²⁸Si at Si#4", "wavenumber_cm⁻¹": 947, "shift_cm⁻¹": -13.5}], "by_method_cm⁻¹": {"r²SCAN": 960, "HSE06": 978, "PBEsol": 942, "RPBE": 932}, "methods'_range_as_%_of_their_mean": 4.8}], "light_atoms_in_r²SCAN": [{"atom": "F#2", "neighbours_Å": {"Si#4": 1.569}, "principal_axes": [{"axis": "-0.89 -0.27 -0.37", "force_constant_eV/Å²": 39.0, "own_wavenumber_cm⁻¹": 747, "quartiles_cm⁻¹": [360, 960, 960]}, {"axis": "0.08 -0.89 0.45", "force_constant_eV/Å²": 3.87, "own_wavenumber_cm⁻¹": 235, "quartiles_cm⁻¹": [150, 210, 270]}, {"axis": "-0.45 0.37 0.81", "force_constant_eV/Å²": 3.09, "own_wavenumber_cm⁻¹": 210, "quartiles_cm⁻¹": [100, 140, 230]}]}, {"atom": "O#1", "neighbours_Å": {"O#3": 1.478, "Si#5": 1.683}, "angle_between_them_°": 106, "principal_axes": [{"axis": "0.07 -0.72 -0.69", "force_constant_eV/Å²": 30.6, "own_wavenumber_cm⁻¹": 722, "quartiles_cm⁻¹": [420, 740, 990]}, {"axis": "1.00 0.01 0.09", "force_constant_eV/Å²": 19.8, "own_wavenumber_cm⁻¹": 581, "quartiles_cm⁻¹": [310, 570, 740]}, {"axis": "-0.06 -0.69 0.72", "force_constant_eV/Å²": 4.53, "own_wavenumber_cm⁻¹": 277, "quartiles_cm⁻¹": [150, 260, 330]}]}], "bonds_by_method_Å": {"F#2–Si#4": {"r²SCAN": 1.569, "HSE06": 1.564, "PBEsol": 1.578, "RPBE": 1.584}, "O#1–O#3": {"r²SCAN": 1.478, "HSE06": 1.443, "PBEsol": 1.445, "RPBE": 1.49}}, "host_crystal": {"primitive_cell_Å": ["4.9192 0.0000 0.0000", "-2.4596 4.2602 0.0000", "0.0000 0.0000 5.4160"], "supercell_matrices": {"72 sites": [[-1, -2, -1], [1, 2, -1], [2, 0, -1]]}}, "run_times": ["r²SCAN relaxation, force constants and local modes, in VASP, in the small cell (71 atoms): 4,670 s on 16 vCPUs (AMD EPYC).", "HSE06 relaxation and displacements, in VASP, in the small cell (71 atoms): 6,485 s on 32 vCPUs (AMD EPYC).", "PBEsol relaxation and displacements, in VASP, in the small cell (71 atoms): 2,031 s on 16 vCPUs (Intel Xeon).", "RPBE relaxation and displacements, in VASP, in the small cell (71 atoms): 946 s on 16 vCPUs (AMD EPYC).", "r²SCAN single point at another spin, in VASP, in the small cell (71 atoms): 140 s on 16 vCPUs (AMD EPYC)."]}